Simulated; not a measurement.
{"series": "Wet etching by HF with HCl, with 3 further water molecules: Si(OSiH₃)–OSiH₃, with OH or F on the centre", "what_changes": "the number of F groups on the centre", "about": "These values are gathered from the members' own records, and the series may have further members that aren't given here. A pair of members is compared in the methods that have both. The methods disagree on it if two put it in opposite orders, each by more than any stated margin, and it's otherwise too close to tell if one is within that margin. Signs are counted likewise. A percentage is null where the mean size is within the margin. Agreement between methods doesn't show that they're right.", "quantities": [{"quantity": "the free-energy barrier at 25 °C, in kJ/mol, as the largest rise from the separate reactants, their complex or an intermediate", "methods_and_checks": ["Each cluster is a free molecule, whose name gives the bond that breaks after a dash, or as atoms 1 and 2 of its SMILES, and one step's rate isn't a film's etch rate. The functionals' values are def2-TZVPD single points by PySCF 2.15.1, in SMD water unless another continuum is named, on B3LYP-D4's structures, which a learned potential proposed, and with B3LYP-D4's vibrations. Any CCSD(T) is Psi4 1.11's DLPNO, with MP2's correction to the basis limit and ωB97M-V's solvation. The separate reactants are the cluster alone, and the etchant with its waters, each at 1 mol/L but for water, which is pure. Every method's barrier is along the path whose top is the lowest found by ωB97M-V, though it may start from a minimum beside that path, and every method's highest free energy is on that same path, which needn't be the lowest by the other methods. These calculations missed their check against measurements. ωB97M-V's barriers are 13 kJ/mol (17%) off on average for molecules in water, and order 49 of 53 clearly different pairs rightly, but its differences are about as far off as the measured ones are large. Against films' etch rates it's 27 kJ/mol (30%) off for Si, Ge and their compounds, and 44 (54%) too low for metals' oxides. It orders only 24 of 35 clear pairs of films rightly, and wrongly makes nitride faster than silica in dilute HF, and Ge slower than Si in H₂O₂.", "The etchant's parts start together, and the cost of bringing them together from a dilute bath is left out."], "members": [{"member": "Si(OSiH₃)(OH)₂–OSiH₃", "note": "Associative. Its zero leaves out the coming together of Cl⁻, H₃O⁺ and HF from a dilute bath, whose free energy is +45 kJ/mol by ωB97M-V at 1 mol/L, from three waters round each.", "ωB97M-V": 58.9, "PBE0-D3(BJ)": 65.2, "r²SCAN-D4": 57.3, "LC-ωPBE-D3(BJ)": 64.2, "ωB97M-V in C-PCM": 62.7}, {"member": "Si(OSiH₃)(OH)F–OSiH₃", "note": "Associative. Its zero leaves out the coming together of Cl⁻, H₃O⁺ and HF from a dilute bath, whose free energy is +45 kJ/mol by ωB97M-V at 1 mol/L, from three waters round each.", "ωB97M-V": 46.9, "PBE0-D3(BJ)": 56.2, "r²SCAN-D4": 48.4, "LC-ωPBE-D3(BJ)": 56.4, "ωB97M-V in C-PCM": 59.0}, {"member": "Si(OSiH₃)F₂–OSiH₃", "note": "Associative. Its zero leaves out the coming together of Cl⁻, H₃O⁺ and HF from a dilute bath, whose free energy is +45 kJ/mol by ωB97M-V at 1 mol/L, from three waters round each.", "ωB97M-V": 47.4, "PBE0-D3(BJ)": 54.7, "r²SCAN-D4": 47.9, "LC-ωPBE-D3(BJ)": 53.0, "ωB97M-V in C-PCM": 61.0}], "agreement": {"margin": 4.0, "all methods": {"on_each_member's_sign": {"agree": 3, "disagree": 0}, "on_each_pair's_order": {"agree": 0, "disagree": 0, "too_close_to_tell": 3}}, "PBE0-D3(BJ) against ωB97M-V": {"on_each_member's_sign": {"agree": 3, "disagree": 0}, "on_each_pair's_order": {"agree": 2, "disagree": 0, "too_close_to_tell": 1}, "mean_difference": 7.63, "mean_absolute_difference_as_percent_of_the_mean_size": 14.9, "mean_absolute_difference_in_changes_between_members_as_percent_of_their_mean_size": 25.0}, "r²SCAN-D4 against ωB97M-V": {"on_each_member's_sign": {"agree": 3, "disagree": 0}, "on_each_pair's_order": {"agree": 2, "disagree": 0, "too_close_to_tell": 1}, "mean_difference": 0.133, "mean_absolute_difference_as_percent_of_the_mean_size": 2.3, "mean_absolute_difference_in_changes_between_members_as_percent_of_their_mean_size": 25.8}, "LC-ωPBE-D3(BJ) against ωB97M-V": {"on_each_member's_sign": {"agree": 3, "disagree": 0}, "on_each_pair's_order": {"agree": 2, "disagree": 0, "too_close_to_tell": 1}, "mean_difference": 6.8, "mean_absolute_difference_as_percent_of_the_mean_size": 13.3, "mean_absolute_difference_in_changes_between_members_as_percent_of_their_mean_size": 35.0}, "ωB97M-V in C-PCM against ωB97M-V": {"on_each_member's_sign": {"agree": 3, "disagree": 0}, "on_each_pair's_order": {"agree": 0, "disagree": 0, "too_close_to_tell": 3}, "mean_difference": 9.83, "mean_absolute_difference_as_percent_of_the_mean_size": 19.3, "mean_absolute_difference_in_changes_between_members_as_percent_of_their_mean_size": 81.7}}}, {"quantity": "the path's highest free energy above the separate reactants at 25 °C, in kJ/mol", "methods_and_checks": ["Each cluster is a free molecule, whose name gives the bond that breaks after a dash, or as atoms 1 and 2 of its SMILES, and one step's rate isn't a film's etch rate. The functionals' values are def2-TZVPD single points by PySCF 2.15.1, in SMD water unless another continuum is named, on B3LYP-D4's structures, which a learned potential proposed, and with B3LYP-D4's vibrations. Any CCSD(T) is Psi4 1.11's DLPNO, with MP2's correction to the basis limit and ωB97M-V's solvation. The separate reactants are the cluster alone, and the etchant with its waters, each at 1 mol/L but for water, which is pure. Every method's barrier is along the path whose top is the lowest found by ωB97M-V, though it may start from a minimum beside that path, and every method's highest free energy is on that same path, which needn't be the lowest by the other methods. These calculations missed their check against measurements. ωB97M-V's barriers are 13 kJ/mol (17%) off on average for molecules in water, and order 49 of 53 clearly different pairs rightly, but its differences are about as far off as the measured ones are large. Against films' etch rates it's 27 kJ/mol (30%) off for Si, Ge and their compounds, and 44 (54%) too low for metals' oxides. It orders only 24 of 35 clear pairs of films rightly, and wrongly makes nitride faster than silica in dilute HF, and Ge slower than Si in H₂O₂.", "The etchant's parts start together, and the cost of bringing them together from a dilute bath is left out."], "members": [{"member": "Si(OSiH₃)(OH)₂–OSiH₃", "ωB97M-V": 58.9, "PBE0-D3(BJ)": 65.2, "r²SCAN-D4": 57.3, "LC-ωPBE-D3(BJ)": 64.2, "ωB97M-V in C-PCM": 62.7}, {"member": "Si(OSiH₃)(OH)F–OSiH₃", "ωB97M-V": 46.9, "PBE0-D3(BJ)": 56.2, "r²SCAN-D4": 48.4, "LC-ωPBE-D3(BJ)": 56.4, "ωB97M-V in C-PCM": 59.0}, {"member": "Si(OSiH₃)F₂–OSiH₃", "ωB97M-V": 47.4, "PBE0-D3(BJ)": 54.7, "r²SCAN-D4": 47.9, "LC-ωPBE-D3(BJ)": 53.0, "ωB97M-V in C-PCM": 61.0}], "agreement": {"margin": 4.0, "all methods": {"on_each_member's_sign": {"agree": 3, "disagree": 0}, "on_each_pair's_order": {"agree": 0, "disagree": 0, "too_close_to_tell": 3}}, "PBE0-D3(BJ) against ωB97M-V": {"on_each_member's_sign": {"agree": 3, "disagree": 0}, "on_each_pair's_order": {"agree": 2, "disagree": 0, "too_close_to_tell": 1}, "mean_difference": 7.63, "mean_absolute_difference_as_percent_of_the_mean_size": 14.9, "mean_absolute_difference_in_changes_between_members_as_percent_of_their_mean_size": 25.0}, "r²SCAN-D4 against ωB97M-V": {"on_each_member's_sign": {"agree": 3, "disagree": 0}, "on_each_pair's_order": {"agree": 2, "disagree": 0, "too_close_to_tell": 1}, "mean_difference": 0.133, "mean_absolute_difference_as_percent_of_the_mean_size": 2.3, "mean_absolute_difference_in_changes_between_members_as_percent_of_their_mean_size": 25.8}, "LC-ωPBE-D3(BJ) against ωB97M-V": {"on_each_member's_sign": {"agree": 3, "disagree": 0}, "on_each_pair's_order": {"agree": 2, "disagree": 0, "too_close_to_tell": 1}, "mean_difference": 6.8, "mean_absolute_difference_as_percent_of_the_mean_size": 13.3, "mean_absolute_difference_in_changes_between_members_as_percent_of_their_mean_size": 35.0}, "ωB97M-V in C-PCM against ωB97M-V": {"on_each_member's_sign": {"agree": 3, "disagree": 0}, "on_each_pair's_order": {"agree": 0, "disagree": 0, "too_close_to_tell": 3}, "mean_difference": 9.83, "mean_absolute_difference_as_percent_of_the_mean_size": 19.3, "mean_absolute_difference_in_changes_between_members_as_percent_of_their_mean_size": 81.7}}}]}